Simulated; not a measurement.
{"property": "nucleation of a metal on a surface: a small cluster, flat against heaped", "metal": "Ta", "atoms": 5, "substrate": "Ti(0001)", "series": ["Ta clusters on Ti(0001), by the number of atoms", "Clusters of 5 atoms on Ti(0001), by the metal", "Clusters of 5 Ta atoms, by the substrate"], "slab": "The slab was cut from the bulk crystal, and its lowest 32 atoms are held. Its cell has 64 atoms.", "method": "Plane-wave PAW DFT, with a dipole correction, a 3×3 k-mesh and 0.15 eV of Gaussian smearing, from which the energies are extrapolated to none. PBEsol (cutoff 420 eV) chose the structures. r²SCAN+rVV10 (450 eV) and RPBE (420 eV) relaxed those again wherever they give a value, with no wider search. Each of these has its own lattice constant, with r²SCAN+rVV10's c/a. In the DFT code each final energy had a search for lower electronic states with collinear spins, which doesn't try every magnetic order. There is no spin–orbit, zero-point or thermal term, and no vibrations were calculated. The free atom is in each method's lowest state, which needn't be the real atom's.", "search": "The learned potentials PET-MAD-S v1.6.0 and PET-OMat-S v1.0.0 (with D3) relaxed 200 random, grown and altered starts, and any that split or came within 4.3 Å of its periodic image was dropped. PBEsol at 420 eV on a 2×2 k-mesh shifted off Γ began to relax 6 of their low structures, and went on with 3, of which 2 had the full settings. A potential also chose some of the relaxations' steps, but every structure here ends on DFT's own forces (at most 0.06 eV/Å, or 0.08 in the other relaxed methods). In r²SCAN+rVV10 the lone adatom is a lower one, at another site or spin than the one that is printed, from a separate search for its diffusion in the same cell. The clusters had no such search, so that is left out of the agreement on the binding's sign.", "definitions": "A cluster is heaped if an atom sits on top of others, or stands over 1.2 Å above one and clearly further from the slab, so an upright one counts. Any other is called flat, and can be tilted, puckered or even three-dimensional. Either may be a saddle. One under which a bond of the slab has parted counts apart, as reacted. Reactions, alloying and defects weren't searched for. But for their difference, the energies are of the lower of flat and heaped, and a positive binding is a gain.", "known_errors": "This method missed our own marks against measurements. In r²SCAN+rVV10, dimers' binding on metals had a median error of 47% (0.09 eV; always guessing the measured median gives 34%), too strong in 6 of 14, with the right sign in 10 of 11 changes over 0.1 eV. Lone atoms' binding, nearly all on metals, had a median error of 26% (0.53 eV; always guessing the measured median gives 15%), too strong in 21 of 26, with the right sign in 48 of 62 changes over 0.1 eV. Whether the flat cluster of six is the lower gave the observed wetting in 50 of 59 pairs, and wrongly said 'wets' in 9 and 'does not wet' in 0, while guessing that metals alone are wetted gets 50. No nitride, silica or passivated face was among these. A search of twice the effort from another seed, on 25 random pairs of this sort, ended over 0.1 eV lower for 8 of 129 structures and as much higher for 1 (by at most 1.2 eV, or 11% of that one's binding against free atoms). It found 6 forms that the first hadn't, and missed 3. With a denser mesh (and a metal one layer thicker) or a wider sheet, the binding per atom of 12 clusters of four against free atoms moved by at most 0.09 eV (2%). Heaped less flat moved by at most 0.11 eV (10% of its mean size), but for one case whose new search missed the lowest heap, by 2.0 eV.", "doubts": ["Some of these results are doubtful; see the notes after them."], "energies_eV": {"heaped less flat, for the whole cluster (positive if flat is lower)": {"PBEsol": 1.3, "r²SCAN+rVV10": 1.29, "RPBE": 1.25}, "binding per atom, against lone adatoms": {"PBEsol": 1.15, "r²SCAN+rVV10": 1.11, "RPBE": 1.07}, "binding of the last atom, against a lone adatom": {"PBEsol": 1.45, "r²SCAN+rVV10": 1.24, "RPBE": 1.28}, "energy per atom over the bulk metal": {"PBEsol": 0.91, "r²SCAN+rVV10": 1.19, "RPBE": 0.88}, "binding per atom, against free atoms": {"PBEsol": 8.02, "r²SCAN+rVV10": 7.11, "RPBE": 6.59}, "binding against two clusters, of 3 and 2 atoms": {"PBEsol": 1.36, "r²SCAN+rVV10": 1.81, "RPBE": 1.46}}, "agreement_on_the_sign": {"heaped less flat, for the whole cluster (positive if flat is lower)": "all 3 methods agree", "binding per atom, against lone adatoms": "all 2 methods agree"}, "structures_in_PBEsol": {"surface_cell_ang": [[11.6, 0.0], [5.8, 10.05]], "flat": {"shape": "planar", "raised_atoms": 0, "distances_between_neighbours_ang": [2.67, 2.67, 2.71, 2.71, 2.72, 2.72], "each_atom's_nearest_in_the_slab_ang": ["Ti 2.55, Ti 2.69, Ti 2.86", "Ti 2.55, Ti 2.67, Ti 2.89", "Ti 2.80, Ti 2.80, Ti 2.85, Ti 2.93", "Ti 2.55, Ti 2.68, Ti 2.89", "Ti 2.55, Ti 2.69, Ti 2.86"], "heights_over_the_clean_slab's_highest_atom_but_H_ang": [1.99, 1.98, 2.2, 1.98, 1.99], "largest_move_of_a_slab_atom_but_H_ang": 0.54, "atoms'_Hirshfeld_moments_muB": [0.0, 0.0, 0.0, 0.0, 0.0], "moment_of_the_cell_muB": 11.0, "work_function_eV": 3.75, "binding_within_the_cluster_lifted_off_and_frozen_eV": 18.77, "binding_of_that_frozen_cluster_to_the_slab_eV": 21.33, "distance_to_its_periodic_image_ang": 6.9, "atoms_from_its_middle_ang": ["Ta 0.03 2.71 -0.04", "Ta 2.33 1.36 -0.05", "Ta -0.02 0.01 0.17", "Ta -0.01 -2.70 -0.05", "Ta -2.33 -1.38 -0.04"], "nearest_slab_atoms_ang": ["Ti 3.63 1.28 -2.24", "Ti 0.71 -3.78 -2.24", "Ti -0.79 3.80 -2.19", "Ti -3.69 -1.22 -2.19", "Ti 0.75 1.27 -2.20", "Ti -0.73 -1.28 -2.20", "Ti -1.98 1.14 -1.56", "Ti -2.12 -3.63 -1.79", "Ti 2.08 3.65 -1.79", "Ti 2.00 -1.16 -1.60"]}, "heaped": {"shape": "three-dimensional", "raised_atoms": 1, "distances_between_neighbours_ang": [2.48, 2.51, 2.59, 2.62, 2.98, 2.99, 3.03, 3.04], "each_atom's_nearest_in_the_slab_ang": ["Ti 2.44, Ti 2.67", "Ti 3.16", "Ti 2.46, Ti 2.67", "Ti 2.58, Ti 2.60, Ti 2.86", "Ti 2.57, Ti 2.59, Ti 2.79"], "heights_over_the_clean_slab's_highest_atom_but_H_ang": [1.9, 3.43, 1.91, 2.1, 2.15], "largest_move_of_a_slab_atom_but_H_ang": 0.38, "atoms'_Hirshfeld_moments_muB": [0.0, 0.0, 0.0, 0.0, 0.0], "moment_of_the_cell_muB": 11.2, "work_function_eV": 3.82, "binding_within_the_cluster_lifted_off_and_frozen_eV": 21.3, "binding_of_that_frozen_cluster_to_the_slab_eV": 17.5, "distance_to_its_periodic_image_ang": 7.4, "atoms_from_its_middle_ang": ["Ta 1.06 1.84 -0.40", "Ta 0.00 0.04 1.13", "Ta -1.05 -1.83 -0.39", "Ta -1.85 1.04 -0.20", "Ta 1.84 -1.09 -0.15"], "nearest_slab_atoms_ang": ["Ti 1.57 2.61 -2.65", "Ti -1.47 -2.66 -2.66", "Ti 1.35 -2.50 -2.23", "Ti -2.72 -0.17 -2.30", "Ti 2.84 0.08 -2.23", "Ti -1.21 2.44 -2.29", "Ti 0.07 -0.04 -2.02", "Ti -4.10 2.36 -2.20", "Ti 4.19 -2.42 -2.17"]}}, "lone_adatom": {"binding_against_the_free_atom_eV": {"PBEsol": 6.87, "r²SCAN+rVV10": 6.0, "RPBE": 5.52}, "in_PBEsol": {"each_atom's_nearest_in_the_slab_ang": ["Ti 2.36, Ti 2.68, Ti 2.70"], "heights_over_the_clean_slab's_highest_atom_but_H_ang": [1.72], "largest_move_of_a_slab_atom_but_H_ang": 0.42, "atoms'_Hirshfeld_moments_muB": [0.6], "moment_of_the_cell_muB": 14.7, "work_function_eV": 4.19}}, "free_atom's_unpaired_electrons": {"PBEsol": 3.0, "r²SCAN+rVV10": 3.0, "RPBE": 3.0}, "bulk_metal_cohesive_energy_eV": {"PBEsol": 8.93, "r²SCAN+rVV10": 8.31, "RPBE": 7.48}, "clean_slab_in_PBEsol": {"work_function_eV": 4.47}, "other_runs": "Those of the lone adatom, the clean slab and the other references are in this pair's record of two atoms, and each smaller cluster's in its own.", "notes_on_the_results": {"doubts": ["The program questioned the state or energy of the lone adatom in PBEsol (unconfirmed_state), the flat cluster of 4 in PBEsol (unconfirmed_state), the heaped cluster of 4 in PBEsol (unconfirmed_state), the flat cluster in PBEsol (unconfirmed_state), the heaped cluster in PBEsol (unconfirmed_state) and the clean slab in PBEsol (unconfirmed_state).", "The clean slab is magnetic in PBEsol, r²SCAN+rVV10 and RPBE, which may be an artefact, and the energies there include whatever of that magnetism the metal quenches."]}, "run_times": ["search for a cluster's structures on the learned potential PET-MAD-S v1.6.0 (69 atoms): 333 s on 8 vCPUs (Intel Xeon).", "search for a cluster's structures on the learned potential PET-OMat-S v1.0.0 (69 atoms): 267 s on 8 vCPUs (Intel Xeon).", "PBEsol points of a first look at a cluster (first steps chosen on PET-MAD-S v1.6.0, corrected to them), in the DFT code, 3 runs (69 atoms): 226 to 505 s each on 8 vCPUs (AMD EPYC, Intel Xeon).", "PBEsol points of a first look at a cluster (first steps chosen on PET-OMat-S v1.0.0, corrected to them), in the DFT code, 3 runs (69 atoms): 167 to 225 s each on 8 vCPUs (AMD EPYC).", "PBEsol points that relax a cluster (first steps chosen on PET-MAD-S v1.6.0, corrected to them), in the DFT code (69 atoms): 286 s on 8 vCPUs (AMD EPYC 9755).", "PBEsol points that relax a cluster (first steps chosen on PET-OMat-S v1.0.0, corrected to them), in the DFT code (69 atoms): 152 s on 8 vCPUs (AMD EPYC).", "PBEsol points that relax a cluster, with the search for lower states (first steps chosen on PET-OMat-S v1.0.0, corrected to them), in the DFT code, 2 runs (69 atoms): 1,381 to 2,844 s each on 16 vCPUs (AMD EPYC, Intel Xeon).", "r²SCAN+rVV10 points that relax a cluster, with the search for lower states (first steps chosen on PET-OMat-S v1.0.0, corrected to them), in the DFT code, 2 runs (69 atoms): 1,753 to 4,049 s each on 16 vCPUs (Intel Xeon).", "RPBE points that relax a cluster, with the search for lower states (first steps chosen on PET-OMat-S v1.0.0, corrected to them), in the DFT code, 2 runs (69 atoms): 529 to 686 s each on 16 vCPUs (AMD EPYC).", "PBEsol single points of a cluster lifted off its slab, with the search for lower states, in the DFT code, 2 runs (5 atoms): 164 to 191 s each on 8 vCPUs (AMD EPYC 9755, Intel Xeon)."]}